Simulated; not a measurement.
{"material": "Fm-3m CaTe(100) on R-3m TlErS₂(0001)", "family": "junctions of semiconductors and insulators", "design": {"substrate": "TlErS2", "film": "CaTe", "fit": 1}, "method": "One abrupt interface between two stoichiometric slabs in vacuum, at 0 K, with the film strained to the substrate. Indices are on the axes of each space group's standard setting. Each crystal was relaxed beforehand in r²SCAN+rVV10 in VASP. The learned potential PET-MAD ranked its faces and endings, and with D3 chose the arrangement, and but for magnetic metals and some other magnets set the film's thinning and inner displacements and each slab's far face, which DFT holds as they are. r²SCAN+rVV10 in our DFT code (PAW, 480 eV, dipole correction) relaxed up to 6 Å on each side of the interface, and the same atoms of each slab alone, for up to three pairs of endings. The values are those of the pair with the highest work of separation less the cost of its two cuts, which is the potential's less what the bare slabs gain in DFT. Band edges are those of the unstrained bulk crystals in HSE06, plus any spin–orbit shift from r²SCAN in VASP, lined up by the atoms' potentials in each slab's middle, and followed to the interface along any field there.", "check_against_measurements": {"summary": "The valence offsets were compared with published measurements on 103 pairs, whatever face was measured, and the conduction offsets on 40, many of them derived from measured gaps. They were 0.91 and 0.93 eV off (root mean square). Half of the valence offsets were within 0.38 eV, but 19 missed by over 1 eV, and the worst by 3.9 eV. Sorted afterwards, those with a face that is said to be made neutral by a partly filled plane, or with a warning of a field, did no better than predicting no change, and those with a gap of over 6 eV were about 1.2 eV off. The work and the dipole are unchecked. About a fifth of the library was added after this comparison: most of its magnets, ordered alloys and semimetals, every crystal of over 24 atoms, and those with Pr, Nd or a noble gas.", "properties": {"valence offset": {"bar": "missed, with a mean error in a change of 0.92 eV, against a bar of 0.35 and 1.76 for predicting no change", "least_change_taken_as_resolved": "0.95 eV"}, "conduction offset": {"bar": "missed, with a mean error in a change of 0.70 eV, against a bar of 0.35 and 1.42 for predicting no change", "least_change_taken_as_resolved": "0.95 eV"}}}, "known_limit": "Where our DFT code holds a lanthanide's 4f shell in the core, it uses pslibrary's PAW files with an added f projector. That projector was set by agreement with VASP, so a repeat in VASP isn't wholly independent. Our DFT code often warns that a k-mesh, which is shifted off Γ, lacks the crystal's symmetry. For 107 bulk crystals with that warning, the HSE06 gaps were within 0.1 eV of VASP's. Its effect on the slabs is untested.", "warnings": ["The 4f electrons of Er are held in the core, as for a trivalent atom, by pslibrary's PAW files with an added f projector that was set by agreement with VASP.", "Nothing tests how far the two crystals would react in time, or whether this interface could be grown. Other faces, endings or oxygen contents can give very different values."], "caution": "Some of these results are doubtful; see the notes after them.", "substrate": {"formula": "TlErS2", "space_group": "R-3m", "lattice_lengths_A": [3.945, 3.945, 22.409], "face": "(0001)", "cells_in_the_ending": 2, "outer_planes_before_relaxing": "Tl, S₂ at 2.3 Å", "on_the_relaxed_bare_face": "each element's outermost atom lies at a depth of 0.0 Å for Tl, 1.8 Å for S and 3.3 Å for Er", "hse06_gap_eV": 1.81, "r2scan_rvv10_gap_without_spin_orbit_coupling_eV": 1.59, "spin_orbit_coupling_included": true, "bare_ionisation_energy_eV": 4.16, "bare_electron_affinity_eV": 2.35}, "film": {"formula": "CaTe", "space_group": "Fm-3m", "lattice_lengths_A": [6.36, 6.36, 6.36], "face": "(100)", "cells_in_the_ending": 1, "outer_planes_before_relaxing": "CaTe, CaTe at 3.2 Å", "on_the_relaxed_bare_face": "each element's outermost atom lies at a depth of 0.0 Å for Te and 0.2 Å for Ca", "note": "The lattice lengths are the unstrained crystal's, and the bare levels the strained film's.", "hse06_gap_eV": 2.02, "r2scan_rvv10_gap_without_spin_orbit_coupling_eV": 1.9, "spin_orbit_coupling_included": true, "bare_ionisation_energy_eV": 4.66, "bare_electron_affinity_eV": 2.64}, "fit": "8 cells of CaTe(100) on 12 of TlErS₂(0001), with [03-1] along [1-540], in 161.8 Å² and 240 atoms; the film is strained by +4.8% and −4.6% in the plane and +0.1% along its normal", "values": {"valence_offset_eV": -0.5, "conduction_offset_eV": -0.29, "work_of_separation_J_per_m2": 0.19, "shortest_distance_across_A": 3.45, "interface_dipole_eV": -0.0, "alignment": "staggered (type II), with the lower conduction edge in CaTe and the higher valence edge in TlErS₂"}, "standard_errors": {}, "definitions": {"valence_offset_eV": "The film's valence edge less the substrate's.", "conduction_offset_eV": "The film's conduction edge less the substrate's.", "work_of_separation_J_per_m2": "The energy to part the interface into two relaxed slabs, with the film still strained.", "shortest_distance_across_A": "The shortest distance between an atom of the substrate and one of the film.", "interface_dipole_eV": "How far joining raises the film's levels against the substrate's, from where a common vacuum level puts them."}, "search": ["the learned potential PET-MAD, with D3's dispersion, relaxed 32 placings, and has a work of separation of 0.17 J/m² for this one", "TlErS₂(0001) is made neutral by a partly filled outer plane, and ends, before relaxing and in 2 cells of its face, in Tl, S₂ at 2.3 Å", "CaTe ends, before relaxing and in one cell of its face, in CaTe, CaTe at 3.2 Å", "the potential has no spin, and was given Y in place of Er"], "other_endings": [], "bonding": "shortest distance across 3.45 Å (Ca–Tl, the film's atom first); contacts within 1.17 times their covalent radii and 0.7 Å of both atoms' shortest: Ca–Tl 2.5 per nm² at 3.45–3.67 Å", "structure": {"cell_A": [[-9.863, 3.417, 0.0], [-7.891, -13.667, 0.0], [0.0, 0.0, 56.0]], "symbols": "Tl S S Er Er S S Tl Tl S S Er Er S S Tl Tl S S Er Er S S Tl Tl S S Er Er S S Tl Tl S S Er Er S S Tl Tl S S Er Er S S Tl Tl S S Er Er S S Tl Tl S S Er Er S S Tl Tl S S Er Er S S Tl Tl S S Er Er S S Tl Tl S S Er Er S S Tl Tl S S Er Er S S Tl Tl S S Er Er S S Tl Tl S S Er Er S S Tl Tl S S Er Er S S Tl Tl S S Er Er S S Tl Tl S S Er Er S S Tl Tl S S Er Er S S Tl Ca Te Ca Te Ca Te Ca Te Ca Te Ca Te Ca Te Ca Te Ca Te Ca Te Ca Te Ca Te Ca Te Ca Te Ca Te Ca Te Ca Te Ca Te Ca Te Ca Te Ca Te Ca Te Ca Te Ca Te Ca Te Ca Te Ca Te Ca Te Ca Te Ca Te Ca Te Ca Te Ca Te Ca Te Ca Te Ca Te Ca Te Ca Te Ca Te Ca Te Ca Te Ca Te Ca Te Ca Te Ca Te Ca Te Ca Te Ca Te", "substrate_atoms": 144, "positions_from_the_learned_potential_A": [[-7.98, -6.88, 7.55], [-9.84, -7.95, 9.47], [-5.95, -7.99, 9.41], [-5.91, -5.68, 10.91], [-7.91, -9.12, 10.99], [-7.86, -6.81, 12.48], [-3.98, -6.85, 12.46], [-5.92, -7.97, 14.71], [-9.86, -7.97, 14.71], [-7.89, -9.11, 16.97], [-5.92, -5.69, 16.97], [-3.95, -6.83, 18.45], [-7.89, -6.83, 18.45], [-5.92, -7.97, 19.92], [-9.86, -7.97, 19.92], [-5.92, -5.69, 22.18], [-7.89, -9.11, 22.18], [-7.93, -6.85, 24.37], [-13.77, -3.4, 24.36], [-9.88, -8.0, 25.94], [-5.9, -7.96, 25.84], [-5.91, -5.69, 27.33], [-7.85, -9.09, 27.41], [-7.75, -6.78, 29.21], [-13.9, -10.3, 7.55], [-7.87, 2.3, 9.47], [-11.87, -11.41, 9.41], [-11.82, -9.1, 10.91], [-5.93, 1.13, 10.99], [-13.78, -10.23, 12.48], [-9.9, -10.26, 12.46], [-11.84, -11.39, 14.71], [-7.89, 2.28, 14.71], [-5.92, 1.14, 16.97], [-11.84, -9.11, 16.97], [-9.86, -10.25, 18.45], [-13.81, -10.25, 18.45], [-11.84, -11.39, 19.92], [-7.89, 2.28, 19.92], [-11.84, -9.11, 22.18], [-5.92, 1.14, 22.18], [-13.85, -10.29, 24.46], [-9.87, -10.26, 24.42], [-7.9, 2.27, 26.05], [-11.83, -11.39, 25.96], [-11.85, -9.11, 27.46], [-5.88, 1.16, 27.61], [-13.74, -10.07, 29.36], [-4.04, -0.05, 7.55], [-5.89, -1.12, 9.47], [-2.01, -1.16, 9.41], [-9.85, -12.52, 10.91], [-3.96, -2.28, 10.99], [-3.92, 0.02, 12.48], [-0.03, -0.01, 12.46], [-1.97, -1.14, 14.71], [-5.92, -1.14, 14.71], [-3.95, -2.28, 16.97], [-9.86, -12.53, 16.97], [-7.89, -13.67, 18.45], [-3.95, 0.0, 18.45], [-1.97, -1.14, 19.92], [-5.92, -1.14, 19.92], [-9.86, -12.53, 22.18], [-3.95, -2.28, 22.18], [-4.01, -0.02, 24.46], [-17.7, -10.26, 24.44], [-5.95, -1.15, 26.05], [-1.96, -1.12, 25.9], [-9.86, -12.54, 27.41], [-3.89, -2.28, 27.49], [-3.78, 0.03, 29.35], [-9.96, -3.47, 7.55], [-11.81, -4.54, 9.47], [-7.93, -4.57, 9.41], [-7.88, -2.27, 10.91], [-9.88, -5.7, 10.99], [-9.83, -3.39, 12.48], [-5.95, -3.43, 12.46], [-7.89, -4.56, 14.71], [-11.84, -4.56, 14.71], [-9.86, -5.69, 16.97], [-7.89, -2.28, 16.97], [-5.92, -3.42, 18.45], [-9.86, -3.42, 18.45], [-7.89, -4.56, 19.92], [-11.84, -4.56, 19.92], [-7.89, -2.28, 22.18], [-9.86, -5.69, 22.18], [-9.89, -3.42, 24.37], [-5.91, -3.35, 24.42], [-11.85, -4.57, 25.91], [-7.88, -4.55, 25.88], [-7.96, -2.33, 27.45], [-9.84, -5.71, 27.41], [-9.95, -3.47, 29.26], [-6.01, -10.3, 7.55], [-7.87, -11.37, 9.47], [-13.85, -7.99, 9.41], [-13.8, -5.68, 10.91], [-15.8, -9.12, 10.99], [-15.75, -6.81, 12.48], [-11.87, -6.85, 12.46], [-13.81, -7.97, 14.71], [-7.89, -11.39, 14.71], [-15.78, -9.11, 16.97], [-13.81, -5.69, 16.97], [-11.84, -6.83, 18.45], [-5.92, -10.25, 18.45], [-13.81, -7.97, 19.92], [-7.89, -11.39, 19.92], [-13.81, -5.69, 22.18], [-15.78, -9.11, 22.18], [-5.94, -10.28, 24.38], [-11.82, -6.84, 24.4], [-7.91, -11.4, 25.94], [-13.8, -7.97, 25.91], [-13.83, -5.68, 27.37], [-15.77, -9.03, 27.49], [-15.69, -6.71, 29.28], [-2.07, -3.47, 7.55], [-3.92, -4.54, 9.47], [-9.9, -1.16, 9.41], [-9.85, 1.15, 10.91], [-11.85, -2.28, 10.99], [-11.81, 0.02, 12.48], [-7.92, -0.01, 12.46], [-9.86, -1.14, 14.71], [-3.95, -4.56, 14.71], [-11.84, -2.28, 16.97], [-9.86, 1.14, 16.97], [-7.89, 0.0, 18.45], [-1.97, -3.42, 18.45], [-9.86, -1.14, 19.92], [-3.95, -4.56, 19.92], [-9.86, 1.14, 22.18], [-11.84, -2.28, 22.18], [-1.98, -3.41, 24.37], [-7.84, 0.04, 24.49], [-3.96, -4.55, 25.9], [-9.85, -1.13, 25.89], [-9.92, 1.11, 27.44], [-11.84, -2.26, 27.4], [-11.75, -0.01, 29.27], [-12.71, -11.67, 48.29], [-10.62, -9.32, 48.45], [-10.61, -9.32, 45.25], [-12.71, -11.67, 45.2], [-12.72, -11.67, 42.05], [-10.62, -9.32, 42.05], [-10.62, -9.32, 38.86], [-12.72, -11.67, 38.86], [-12.71, -11.67, 35.68], [-10.62, -9.33, 35.71], [-10.62, -9.32, 32.61], [-12.69, -11.68, 32.51], [-9.51, 1.57, 48.29], [-15.31, -9.75, 48.45], [-15.3, -9.75, 45.25], [-9.51, 1.57, 45.2], [-9.51, 1.57, 42.05], [-15.31, -9.75, 42.05], [-15.31, -9.75, 38.86], [-9.51, 1.57, 38.86], [-9.51, 1.57, 35.65], [-15.31, -9.74, 35.7], [-15.32, -9.75, 32.59], [-9.5, 1.57, 32.42], [-4.33, -2.28, 48.29], [-2.24, 0.07, 48.45], [-2.23, 0.07, 45.25], [-4.33, -2.28, 45.2], [-4.33, -2.28, 42.05], [-2.24, 0.07, 42.05], [-2.24, 0.07, 38.86], [-4.33, -2.28, 38.86], [-4.34, -2.28, 35.66], [-2.23, 0.06, 35.7], [-2.22, 0.06, 32.6], [-4.35, -2.28, 32.45], [-9.02, -2.7, 48.29], [-6.92, -0.35, 48.45], [-6.92, -0.36, 45.25], [-9.01, -2.7, 45.2], [-9.02, -2.7, 42.05], [-6.92, -0.36, 42.05], [-6.92, -0.36, 38.86], [-9.02, -2.7, 38.86], [-9.01, -2.7, 35.7], [-6.92, -0.34, 35.71], [-6.91, -0.34, 32.61], [-8.97, -2.68, 32.56], [-3.84, -6.55, 48.29], [-11.61, -0.78, 48.45], [-11.6, -0.78, 45.25], [-3.84, -6.55, 45.2], [-3.84, -6.55, 42.05], [-11.61, -0.78, 42.05], [-11.61, -0.78, 38.86], [-3.84, -6.55, 38.86], [-3.84, -6.55, 35.65], [-11.61, -0.78, 35.7], [-11.61, -0.78, 32.6], [-3.84, -6.56, 32.41], [-8.52, -6.97, 48.29], [-6.43, -4.62, 48.45], [-6.42, -4.63, 45.25], [-8.52, -6.98, 45.2], [-8.53, -6.98, 42.05], [-6.43, -4.63, 42.05], [-6.43, -4.63, 38.86], [-8.53, -6.98, 38.86], [-8.53, -6.98, 35.72], [-6.42, -4.63, 35.72], [-6.4, -4.63, 32.63], [-8.56, -6.96, 32.59], [-13.21, -7.4, 48.29], [-11.11, -5.05, 48.45], [-11.11, -5.05, 45.25], [-13.21, -7.4, 45.2], [-13.21, -7.4, 42.05], [-11.11, -5.05, 42.05], [-11.11, -5.05, 38.86], [-13.21, -7.4, 38.86], [-13.2, -7.4, 35.66], [-11.12, -5.04, 35.71], [-11.11, -5.04, 32.61], [-13.19, -7.41, 32.44], [-8.03, -11.25, 48.29], [-5.94, -8.9, 48.45], [-5.93, -8.9, 45.25], [-8.03, -11.25, 45.2], [-8.03, -11.25, 42.05], [-5.94, -8.9, 42.05], [-5.94, -8.9, 38.86], [-8.03, -11.25, 38.86], [-8.04, -11.25, 35.66], [-5.93, -8.9, 35.71], [-5.93, -8.91, 32.61], [-8.05, -11.24, 32.45]], "relaxed_positions_A": [[-7.98, -6.88, 7.55], [-9.84, -7.95, 9.47], [-5.95, -7.99, 9.41], [-5.91, -5.68, 10.91], [-7.91, -9.12, 10.99], [-7.86, -6.81, 12.48], [-3.98, -6.85, 12.46], [-5.92, -7.97, 14.71], [-9.86, -7.97, 14.71], [-7.89, -9.11, 16.97], [-5.92, -5.69, 16.97], [-3.95, -6.83, 18.45], [-7.89, -6.83, 18.45], [-5.92, -7.97, 19.92], [-9.86, -7.97, 19.92], [-5.92, -5.69, 22.18], [-7.89, -9.11, 22.18], [-7.92, -6.85, 24.4], [-13.78, -3.4, 24.4], [-9.88, -8.0, 25.91], [-5.9, -7.95, 25.86], [-5.91, -5.68, 27.32], [-7.87, -9.1, 27.37], [-7.78, -6.79, 29.17], [-13.9, -10.3, 7.55], [-7.87, 2.3, 9.47], [-11.87, -11.41, 9.41], [-11.82, -9.1, 10.91], [-5.93, 1.13, 10.99], [-13.78, -10.23, 12.48], [-9.9, -10.26, 12.46], [-11.84, -11.39, 14.71], [-7.89, 2.28, 14.71], [-5.92, 1.14, 16.97], [-11.84, -9.11, 16.97], [-9.86, -10.25, 18.45], [-13.81, -10.25, 18.45], [-11.84, -11.39, 19.92], [-7.89, 2.28, 19.92], [-11.84, -9.11, 22.18], [-5.92, 1.14, 22.18], [-13.85, -10.28, 24.47], [-9.87, -10.26, 24.43], [-7.91, 2.27, 26.01], [-11.83, -11.39, 25.93], [-11.86, -9.12, 27.38], [-5.87, 1.16, 27.52], [-13.73, -10.07, 29.3], [-4.04, -0.05, 7.55], [-5.89, -1.12, 9.47], [-2.01, -1.16, 9.41], [-9.85, -12.52, 10.91], [-3.96, -2.28, 10.99], [-3.92, 0.02, 12.48], [-0.03, -0.01, 12.46], [-1.97, -1.14, 14.71], [-5.92, -1.14, 14.71], [-3.95, -2.28, 16.97], [-9.86, -12.53, 16.97], [-7.89, -13.67, 18.45], [-3.95, 0.0, 18.45], [-1.97, -1.14, 19.92], [-5.92, -1.14, 19.92], [-9.86, -12.53, 22.18], [-3.95, -2.28, 22.18], [-3.99, -0.02, 24.47], [-17.71, -10.26, 24.46], [-5.94, -1.15, 26.01], [-1.96, -1.13, 25.91], [-9.86, -12.52, 27.36], [-3.9, -2.28, 27.45], [-3.78, 0.06, 29.29], [-9.96, -3.47, 7.55], [-11.81, -4.54, 9.47], [-7.93, -4.57, 9.41], [-7.88, -2.27, 10.91], [-9.88, -5.7, 10.99], [-9.83, -3.39, 12.48], [-5.95, -3.43, 12.46], [-7.89, -4.56, 14.71], [-11.84, -4.56, 14.71], [-9.86, -5.69, 16.97], [-7.89, -2.28, 16.97], [-5.92, -3.42, 18.45], [-9.86, -3.42, 18.45], [-7.89, -4.56, 19.92], [-11.84, -4.56, 19.92], [-7.89, -2.28, 22.18], [-9.86, -5.69, 22.18], [-9.88, -3.42, 24.41], [-5.91, -3.36, 24.45], [-11.85, -4.57, 25.89], [-7.88, -4.55, 25.88], [-7.95, -2.32, 27.41], [-9.85, -5.72, 27.35], [-9.92, -3.47, 29.22], [-6.01, -10.3, 7.55], [-7.87, -11.37, 9.47], [-13.85, -7.99, 9.41], [-13.8, -5.68, 10.91], [-15.8, -9.12, 10.99], [-15.75, -6.81, 12.48], [-11.87, -6.85, 12.46], [-13.81, -7.97, 14.71], [-7.89, -11.39, 14.71], [-15.78, -9.11, 16.97], [-13.81, -5.69, 16.97], [-11.84, -6.83, 18.45], [-5.92, -10.25, 18.45], [-13.81, -7.97, 19.92], [-7.89, -11.39, 19.92], [-13.81, -5.69, 22.18], [-15.78, -9.11, 22.18], [-5.94, -10.26, 24.41], [-11.83, -6.84, 24.42], [-7.91, -11.39, 25.91], [-13.81, -7.96, 25.89], [-13.82, -5.69, 27.34], [-15.78, -9.04, 27.44], [-15.7, -6.71, 29.24], [-2.07, -3.47, 7.55], [-3.92, -4.54, 9.47], [-9.9, -1.16, 9.41], [-9.85, 1.15, 10.91], [-11.85, -2.28, 10.99], [-11.81, 0.02, 12.48], [-7.92, -0.01, 12.46], [-9.86, -1.14, 14.71], [-3.95, -4.56, 14.71], [-11.84, -2.28, 16.97], [-9.86, 1.14, 16.97], [-7.89, 0.0, 18.45], [-1.97, -3.42, 18.45], [-9.86, -1.14, 19.92], [-3.95, -4.56, 19.92], [-9.86, 1.14, 22.18], [-11.84, -2.28, 22.18], [-1.98, -3.41, 24.42], [-7.85, 0.03, 24.51], [-3.96, -4.55, 25.9], [-9.85, -1.13, 25.9], [-9.91, 1.12, 27.41], [-11.84, -2.27, 27.36], [-11.76, -0.01, 29.25], [-12.71, -11.67, 48.29], [-10.61, -9.32, 48.46], [-10.61, -9.32, 45.25], [-12.71, -11.67, 45.2], [-12.71, -11.67, 42.05], [-10.61, -9.32, 42.05], [-10.61, -9.32, 38.87], [-12.71, -11.67, 38.87], [-12.71, -11.68, 35.69], [-10.62, -9.33, 35.73], [-10.6, -9.33, 32.65], [-12.69, -11.68, 32.51], [-9.5, 1.57, 48.29], [-15.3, -9.75, 48.46], [-15.29, -9.75, 45.25], [-9.5, 1.57, 45.2], [-9.51, 1.57, 42.05], [-15.3, -9.75, 42.05], [-15.3, -9.75, 38.87], [-9.51, 1.57, 38.87], [-9.51, 1.57, 35.65], [-15.3, -9.75, 35.7], [-15.31, -9.76, 32.6], [-9.5, 1.57, 32.42], [-4.32, -2.28, 48.29], [-2.23, 0.07, 48.46], [-2.22, 0.07, 45.25], [-4.32, -2.28, 45.2], [-4.33, -2.28, 42.05], [-2.23, 0.07, 42.05], [-2.23, 0.07, 38.87], [-4.33, -2.28, 38.87], [-4.33, -2.27, 35.67], [-2.23, 0.07, 35.71], [-2.22, 0.06, 32.61], [-4.34, -2.27, 32.46], [-9.01, -2.7, 48.29], [-6.91, -0.35, 48.46], [-6.91, -0.35, 45.25], [-9.01, -2.7, 45.2], [-9.01, -2.7, 42.05], [-6.92, -0.35, 42.05], [-6.92, -0.35, 38.87], [-9.01, -2.7, 38.87], [-9.01, -2.7, 35.71], [-6.91, -0.35, 35.72], [-6.92, -0.35, 32.63], [-8.98, -2.69, 32.56], [-3.83, -6.55, 48.29], [-11.6, -0.78, 48.46], [-11.59, -0.78, 45.25], [-3.83, -6.55, 45.2], [-3.83, -6.55, 42.05], [-11.6, -0.78, 42.05], [-11.6, -0.78, 38.87], [-3.83, -6.55, 38.87], [-3.84, -6.55, 35.65], [-11.61, -0.78, 35.71], [-11.61, -0.77, 32.61], [-3.84, -6.55, 32.39], [-8.52, -6.97, 48.29], [-6.42, -4.62, 48.46], [-6.42, -4.63, 45.25], [-8.51, -6.97, 45.2], [-8.52, -6.97, 42.05], [-6.42, -4.63, 42.05], [-6.42, -4.63, 38.87], [-8.52, -6.97, 38.87], [-8.52, -6.97, 35.73], [-6.41, -4.63, 35.72], [-6.4, -4.63, 32.61], [-8.55, -6.97, 32.6], [-13.2, -7.4, 48.29], [-11.11, -5.05, 48.46], [-11.1, -5.05, 45.25], [-13.2, -7.4, 45.2], [-13.2, -7.4, 42.05], [-11.11, -5.05, 42.05], [-11.11, -5.05, 38.87], [-13.2, -7.4, 38.87], [-13.2, -7.41, 35.66], [-11.12, -5.05, 35.72], [-11.12, -5.03, 32.61], [-13.18, -7.42, 32.42], [-8.02, -11.24, 48.29], [-5.93, -8.89, 48.46], [-5.92, -8.9, 45.25], [-8.02, -11.25, 45.2], [-8.03, -11.25, 42.05], [-5.93, -8.9, 42.05], [-5.93, -8.9, 38.87], [-8.03, -11.25, 38.87], [-8.02, -11.25, 35.65], [-5.92, -8.9, 35.71], [-5.92, -8.92, 32.61], [-8.04, -11.25, 32.43]], "largest_force_eV_per_A": 0.076}, "notes_on_the_results": {"warnings": ["TlErS₂'s bare levels, and so the dipole, are those of its partly filled plane, and may be far from a real surface's. So may the line-up, where the crystals hardly bond."]}, "run_times": ["structure search with the learned potential PET-MAD and D3 (240 atoms): 210 s on 16 vCPUs (AMD EPYC).", "r²SCAN+rVV10 potentials and edges of a bulk crystal in our DFT code, 2 runs (2 to 4 atoms): 4 to 5 s each on 16 vCPUs (AMD EPYC).", "HSE06 band edges of a bulk crystal in our DFT code (4 atoms): 23 s on 16 vCPUs (AMD EPYC).", "HSE06 band edges of a bulk crystal in our DFT code (2 atoms): 4 s on 16 vCPUs (AMD EPYC).", "r²SCAN+rVV10 relaxation of a slab in our DFT code, 3 runs (96 to 240 atoms): 86 to 1,250 s each on 16 vCPUs (AMD EPYC, Intel Xeon).", "r²SCAN+rVV10 single point of a slab in our DFT code, 3 runs (96 to 240 atoms): 58 to 516 s each on 16 vCPUs (AMD EPYC, Intel Xeon)."]}